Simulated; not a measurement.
{"series": "Diffusion of the Si vacancy along grain boundaries of MoSi2 (C11b)", "what_changes": "the boundary", "about": "These values are gathered from the members' own records, and the series may have further members that aren't given here. A pair of members is compared in the methods that have both. The methods disagree on it if two put it in opposite orders, each by more than any stated margin, and it's otherwise too close to tell if one is within that margin. Signs are counted likewise. A percentage is null where the mean size is within the margin. Agreement between methods doesn't show that they're right.", "quantities": [{"quantity": "migration barrier in the easiest direction, in eV", "methods_and_checks": ["r²SCAN forms and saddles in the DFT code, from a learned potential's search, with the other methods as single points on those structures, scaled to their own lattices. They're at 0 K, with one defect in a small periodic cell. Each migration barrier counts from the lowest state in its own cell, so a boundary that binds the mover can have a higher one than the crystal and still carry more. A migration barrier leaves out the cost of forming the defect. Antisites weren't sought beside a guest, while one of the host's own defects stands for any small group that was found with that atom less or more. Too few measurements could be compared to pass or fail our migration barriers in conducting compounds. The mean error of r²SCAN was 1.56 eV for 3 loosely measured activation energies of guests in films of TiN (205% of their size, with all of ours too high). Such measurements disagree widely, and a film may have open gaps between its grains."], "members": [{"member": "(103)[010] symmetric tilt boundary"}, {"member": "(211) twin boundary"}, {"member": "(112)[1-10] symmetric tilt boundary"}, {"member": "(114)[1-10] symmetric tilt boundary", "r²SCAN": 0.4, "PBEsol": 0.27, "RPBE": 0.28}]}, {"quantity": "segregation energy of the lowest state, in eV (negative where it's bound)"}, {"quantity": "migration barrier in the easiest direction less the perfect crystal's, in eV", "methods_and_checks": ["r²SCAN forms and saddles in the DFT code, from a learned potential's search, with the other methods as single points on those structures, scaled to their own lattices. They're at 0 K, with one defect in a small periodic cell. Each migration barrier counts from the lowest state in its own cell, so a boundary that binds the mover can have a higher one than the crystal and still carry more. A migration barrier leaves out the cost of forming the defect. Antisites weren't sought beside a guest, while one of the host's own defects stands for any small group that was found with that atom less or more. Too few measurements could be compared to pass or fail our migration barriers in conducting compounds. The mean error of r²SCAN was 1.56 eV for 3 loosely measured activation energies of guests in films of TiN (205% of their size, with all of ours too high). Such measurements disagree widely, and a film may have open gaps between its grains."], "members": [{"member": "(103)[010] symmetric tilt boundary"}, {"member": "(211) twin boundary"}, {"member": "(112)[1-10] symmetric tilt boundary"}, {"member": "(114)[1-10] symmetric tilt boundary", "r²SCAN": -0.18, "RPBE": -0.25}]}, {"quantity": "activation energy of that mover's dilute flux in the easiest direction less the perfect crystal's, in eV (with the segregation energy counted)", "methods_and_checks": [{"for": ["(103)[010] symmetric tilt boundary", "(114)[1-10] symmetric tilt boundary"], "about": "r²SCAN forms and saddles in the DFT code, from a learned potential's search, with the other methods as single points on those structures, scaled to their own lattices. They're at 0 K, with one defect in a small periodic cell. Each migration barrier counts from the lowest state in its own cell, so a boundary that binds the mover can have a higher one than the crystal and still carry more. A migration barrier leaves out the cost of forming the defect. Antisites weren't sought beside a guest, while one of the host's own defects stands for any small group that was found with that atom less or more. Too few measurements could be compared to pass or fail our migration barriers in conducting compounds. The mean error of r²SCAN was 1.56 eV for 3 loosely measured activation energies of guests in films of TiN (205% of their size, with all of ours too high). Such measurements disagree widely, and a film may have open gaps between its grains. The perfect crystal's energy, from which a segregation energy counts, is corrected to a cell of 432 sites, by a method's own change there, or else by that of r²SCAN (or RPBE, for RPBE+D4). In MoSi2 and WSi2 a defect's energy can converge slowly with the cell's size. So a weak binding's sign may differ at a lower coverage. "}, {"for": ["(112)[1-10] symmetric tilt boundary"], "about": "r²SCAN forms and saddles in the DFT code, from a learned potential's search, with the other methods as single points on those structures, scaled to their own lattices. They're at 0 K, with one defect in a small periodic cell. Each migration barrier counts from the lowest state in its own cell, so a boundary that binds the mover can have a higher one than the crystal and still carry more. A migration barrier leaves out the cost of forming the defect. Antisites weren't sought beside a guest, while one of the host's own defects stands for any small group that was found with that atom less or more. Too few measurements could be compared to pass or fail our migration barriers in conducting compounds. The mean error of r²SCAN was 1.56 eV for 3 loosely measured activation energies of guests in films of TiN (205% of their size, with all of ours too high). Such measurements disagree widely, and a film may have open gaps between its grains. In MoSi2 and WSi2 a defect's energy can converge slowly with the cell's size. So a weak binding's sign may differ at a lower coverage. For Si sites at this twin the two cells' errors mostly cancel, so the perfect crystal's usual cell is kept. "}], "members": [{"member": "(103)[010] symmetric tilt boundary", "r²SCAN": -1.07, "PBEsol": -1.05, "RPBE": -0.91}, {"member": "(112)[1-10] symmetric tilt boundary", "r²SCAN": -0.85, "PBEsol": -0.96, "RPBE": -0.77}, {"member": "(114)[1-10] symmetric tilt boundary", "r²SCAN": -2.2, "PBEsol": -2.45, "RPBE": -2.16}], "agreement": {"margin": 0.05, "all methods": {"on_each_member's_sign": {"agree": 3, "disagree": 0}, "on_each_pair's_order": {"agree": 3, "disagree": 0}}, "PBEsol against r²SCAN": {"on_each_member's_sign": {"agree": 3, "disagree": 0}, "on_each_pair's_order": {"agree": 3, "disagree": 0}, "mean_difference": -0.113, "mean_absolute_difference_as_percent_of_the_mean_size": 9.2, "mean_absolute_difference_in_changes_between_members_as_percent_of_their_mean_size": 20.0}, "RPBE against r²SCAN": {"on_each_member's_sign": {"agree": 3, "disagree": 0}, "on_each_pair's_order": {"agree": 3, "disagree": 0}, "mean_difference": 0.0933, "mean_absolute_difference_as_percent_of_the_mean_size": 6.8, "mean_absolute_difference_in_changes_between_members_as_percent_of_their_mean_size": 8.9}}}]}